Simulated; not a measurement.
{"formula": "Ca2Ni2Ge2N", "space_group": "C2/m", "property": "orbital make-up of the electronic states", "method": {"name": "r²SCAN, with Löwdin's projections of the states", "program": "our DFT code", "known_error": "In our tests on 61 crystals, our DFT code and VASP agreed within 0.05 eV on a centre and 1 point on a share nine times in ten, but another choice of orbitals often changes a share by 10 to 60% of itself, and typically moves a centre by 0.1 eV, or by 0.3 for an early metal's d and 0.7 for a metal's p."}, "notes": ["Our DFT code projects the states on free atoms' orbitals, made orthogonal by Löwdin's method, and our own script averages over energy, so counts and shares are approximate.", "A shell's centre is the mean energy of the middle 80% of its filled states, over all its element's atoms, and its marks are the means around their 10% and 90% points. Its count includes its share of the bonds, so a formally empty shell has one too.", "What a shell has below the lowest energy that is counted, as in the 2s bands of N, O and F, is left out, so its count can be short.", "Energies are from the Fermi level, and states are counted down to −12 eV, or −17 for Ge 4s. A shell may have gaps between its marks, so its centre is a mean and needn't be a level. Weight in a distant band can pull a mark far out, and the centre too.", "Densities of states are of both spins, and are converged to about 5%, except beside narrow peaks and in dips. Those at the Fermi level are averaged over about 0.1 eV, so beside a steep edge they take in its tail.", "The rest of the states lies in shells that aren't named, such as most elements' outer s, or in no orbital, as between the atoms. Most metals' empty p shells aren't projected on, so their neighbours' counts and shares take in part of that weight.", "The empty d shell of Ca is projected on for the shares, and not for the counts.", "The d shell of Ca is wide enough to take in part of the neighbours' states, so its weight at the Fermi level can be too high."], "structure": {"cell": {"a": 11.234, "b": 3.896, "c": 6.963, "beta": 131.14}, "sites": [["Ca", "4i", 0.4394, 0, 0.7175], ["Ni", "4i", 0.1939, 0, 0.0982], ["Ge", "4i", 0.1559, 0, 0.7136], ["N", "2a", 0, 0, 0]], "relaxed_in": "r²SCAN", "starting_structure": "a guess, made by putting other elements into a structure that a learned potential had relaxed, and scaling its cell"}, "values": {"filled_shells": {"Ni 3d": {"electrons_per_atom": 8.7, "centre_eV": -2.4, "lower_mark_eV": -4.4, "upper_mark_eV": -0.8}, "Ge 4s": {"electrons_per_atom": 1.6, "centre_eV": -8.95, "lower_mark_eV": -10.4, "upper_mark_eV": -4.6}, "Ge 4p": {"electrons_per_atom": 3.4, "centre_eV": -2.98, "lower_mark_eV": -5.5, "upper_mark_eV": -0.6}, "N 2p": {"electrons_per_atom": 4.5, "centre_eV": -4.08, "lower_mark_eV": -5.7, "upper_mark_eV": -0.7}}, "states_at_the_fermi_level_per_eV_per_atom": 0.55, "mean_states_per_eV_per_atom_in_ranges_from_the_fermi_level": {"−1.5 to 0 eV": 0.58, "−0.3 to 0 eV": 0.58, "0 to 0.3 eV": 0.5, "0 to 1.5 eV": 0.4}, "shares_at_the_fermi_level_percent": {"Ni 3d": 41, "Ge 4p": 24, "N 2p": 14, "Ca 3d": 14, "Ge 4s": 2, "the rest": 5}, "states_at_the_fermi_level_per_eV_per_atom_of_its_element": {"Ca 3d": 0.28, "Ni 3d": 0.79, "Ge 4s": 0.042, "Ge 4p": 0.46, "N 2p": 0.56}}, "ground_state": {"method": "r²SCAN", "program": "our DFT code", "energy_above_hull_meV_per_atom": 78, "magnetic_order": "none"}, "notes_on_the_results": {"notes": ["Within 1.5 eV of the Fermi level the density of states, per eV and atom and averaged over about 0.1 eV, is highest (0.80) at the lower end of that range. Within 1.5 eV of the Fermi level it is lowest (0.28) at the upper end of that range."]}, "run_times": {"this_property": ["Our DFT code, r²SCAN single point with density of states, 2 runs (7 atoms, 11×11×11 k-mesh, 19×19×19 k-mesh for the density of states): 51 to 56 s each on 16 vCPUs (AMD EPYC).", "Of these, the runs added for the analysis of the shells (methods run: r²SCAN) used 15 vCPU-minutes.", "Of these, the runs added for the analysis of the Fermi level (methods run: r²SCAN) used 14 vCPU-minutes.", "A calculation may also rest on runs that weren't added for it."]}}